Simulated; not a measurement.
{"material": "P4mm PbTiO₃(100) on I4/mmm Bi₂O₂Se(101)", "family": "junctions of semiconductors and insulators", "design": {"substrate": "Bi2O2Se", "film": "PbTiO3", "fit": 1}, "method": "One abrupt interface between two stoichiometric slabs in vacuum, at 0 K, with the film strained to the substrate. Indices are on the axes of each space group's standard setting. Each crystal was relaxed beforehand in r²SCAN+rVV10 in VASP. The learned potential PET-MAD ranked its faces and endings, and with D3 chose the arrangement, and but for magnetic metals and some other magnets set the film's thinning and inner displacements and each slab's far face, which DFT holds as they are. r²SCAN+rVV10 in our DFT code (PAW, 480 eV, dipole correction) relaxed up to 6 Å on each side of the interface, and the same atoms of each slab alone, for up to three pairs of endings. The values are those of the pair with the highest work of separation less the cost of its two cuts, which is the potential's less what the bare slabs gain in DFT. Band edges are those of the unstrained bulk crystals in HSE06, plus any spin–orbit shift, lined up by the atoms' potentials in each slab's middle, and followed to the interface along any field there. The spin–orbit shifts of Bi₂O₂Se and PbTiO₃ are HSE06's own, on that build. They're how far the whole zone's edges move, against the mean potential, when the coupling is turned on.", "check_against_measurements": {"summary": "The valence offsets were compared with published measurements on 103 pairs, whatever face was measured, and the conduction offsets on 40, many of them derived from measured gaps. They were 0.91 and 0.93 eV off (root mean square). Half of the valence offsets were within 0.38 eV, but 19 missed by over 1 eV, and the worst by 3.9 eV. Sorted afterwards, those with a face that is said to be made neutral by a partly filled plane, or with a warning of a field, did no better than predicting no change, and those with a gap of over 6 eV were about 1.2 eV off. The work and the dipole are unchecked. About a fifth of the library was added after this comparison: most of its magnets, ordered alloys and semimetals, every crystal of over 24 atoms, and those with Pr, Nd or a noble gas.", "properties": {"valence offset": {"bar": "missed, with a mean error in a change of 0.92 eV, against a bar of 0.35 and 1.76 for predicting no change", "least_change_taken_as_resolved": "0.95 eV"}, "conduction offset": {"bar": "missed, with a mean error in a change of 0.70 eV, against a bar of 0.35 and 1.42 for predicting no change", "least_change_taken_as_resolved": "0.95 eV"}}}, "known_limit": "Our DFT code often warns that a k-mesh, which is shifted off Γ, lacks the crystal's symmetry. For 107 bulk crystals with that warning, the HSE06 gaps were within 0.1 eV of VASP's. Its effect on the slabs is untested.", "warnings": ["Nothing tests how far the two crystals would react in time, or whether this interface could be grown. Other faces, endings or oxygen contents can give very different values."], "caution": "Some of these results are doubtful; see the notes after them.", "substrate": {"formula": "Bi2O2Se", "space_group": "I4/mmm", "lattice_lengths_A": [3.884, 3.884, 12.224], "face": "(101)", "cells_in_the_ending": 1, "outer_planes_before_relaxing": "Bi, O at 0.4 Å, Se at 1.3 Å, O at 2.2 Å", "on_the_relaxed_bare_face": "each element's outermost atom lies at a depth of 0.0 Å for Bi, 0.2 Å for O and 1.1 Å for Se", "hse06_gap_eV": 0.86, "r2scan_rvv10_gap_without_spin_orbit_coupling_eV": 0.85, "spin_orbit_coupling_included": true, "bare_ionisation_energy_eV": 4.83, "bare_electron_affinity_eV": 3.98}, "film": {"formula": "PbTiO3", "space_group": "P4mm", "lattice_lengths_A": [3.895, 3.895, 4.133], "face": "(100)", "cells_in_the_ending": 1, "outer_planes_before_relaxing": "TiO₂, PbO at 1.9 Å", "on_the_relaxed_bare_face": "each element's outermost atom lies at a depth of 0.0 Å for O, 0.2 Å for Ti and 1.8 Å for Pb", "note": "The lattice lengths are the unstrained crystal's, and the bare levels the strained film's.", "hse06_gap_eV": 2.84, "r2scan_rvv10_gap_without_spin_orbit_coupling_eV": 2.0, "spin_orbit_coupling_included": true, "bare_ionisation_energy_eV": 6.04, "bare_electron_affinity_eV": 3.2}, "fit": "3 cells of PbTiO₃(100) on 2 of Bi₂O₂Se(101), with [010] along [010], in 49.8 Å² and 135 atoms; the film is strained by +3.5% and −0.3% in the plane and −0.5% along its normal", "values": {"valence_offset_eV": -0.33, "conduction_offset_eV": 1.65, "work_of_separation_J_per_m2": 0.99, "shortest_distance_across_A": 1.89, "interface_dipole_eV": 0.88, "alignment": "straddling (type I), with the lower conduction edge in Bi₂O₂Se and the higher valence edge in Bi₂O₂Se"}, "standard_errors": {}, "definitions": {"valence_offset_eV": "The film's valence edge less the substrate's.", "conduction_offset_eV": "The film's conduction edge less the substrate's.", "work_of_separation_J_per_m2": "The energy to part the interface into two relaxed slabs, with the film still strained.", "shortest_distance_across_A": "The shortest distance between an atom of the substrate and one of the film.", "interface_dipole_eV": "How far joining raises the film's levels against the substrate's, from where a common vacuum level puts them."}, "search": ["the learned potential PET-MAD, with D3's dispersion, relaxed 32 placings of 2 pairs of endings, and has a work of separation of 1.07 J/m² for this one", "Bi₂O₂Se ends, before relaxing and in one cell of its face, in Bi, O at 0.4 Å, Se at 1.3 Å, O at 2.2 Å", "PbTiO₃ ends, before relaxing and in one cell of its face, in TiO₂, PbO at 1.9 Å"], "other_endings": ["in the same DFT with PbTiO₃ ending in PbO, TiO₂ at 1.9 Å, which ranks 0.38 J/m² behind: valence offset −0.39 eV, conduction offset +1.60 eV, dipole −0.09 eV and work of separation 0.62 J/m², with a bare ionisation energy of 5.14 eV for PbTiO₃ and O–Bi nearest across (its joined cell's furthest atom, of Pb, moved 0.90 Å)"], "bonding": "shortest distance across 1.89 Å (Ti–O, the film's atom first); contacts within 1.17 times their covalent radii and 0.7 Å of both atoms' shortest: Ti–O 4.0 per nm² at 1.89–2.01 Å, O–Bi 6.0 per nm² at 2.35–2.41 Å, Ti–Se 2.0 per nm² at 2.90 Å", "structure": {"cell_A": [[3.884, 0.0, 0.0], [0.0, 12.826, 0.0], [0.0, 0.0, 53.76]], "symbols": "Bi O Se O Bi Bi O Se O Bi Bi O Se O Bi Bi O Se O Bi Bi O Se O Bi Bi O Se O Bi Bi O Se O Bi Bi O Se O Bi Bi O Se O Bi Bi O Se O Bi Bi O Se O Bi Bi O Se O Bi Pb O Ti O O Pb O Ti O O Pb O Ti O O Pb O Ti O O Pb O Ti O O Pb O Ti O O Pb O Ti O O Pb O Ti O O Pb O Ti O O Pb O Ti O O Pb O Ti O O Pb O Ti O O Pb O Ti O O Pb O Ti O O Pb O Ti O O", "substrate_atoms": 60, "positions_from_the_learned_potential_A": [[3.87, 1.36, 6.82], [1.94, 2.59, 6.99], [0.01, 5.84, 7.92], [3.88, 2.23, 8.8], [1.94, 3.43, 9.01], [3.88, 0.46, 10.39], [1.94, 1.75, 10.68], [3.88, 4.71, 11.6], [3.88, 1.2, 12.52], [1.94, 2.41, 12.91], [1.94, 5.83, 13.99], [1.94, 0.62, 14.37], [3.88, 3.53, 15.3], [3.88, 0.03, 16.23], [1.94, 1.23, 16.61], [1.94, 4.65, 17.69], [3.88, 5.85, 18.08], [3.88, 2.35, 19.0], [1.94, 5.27, 19.93], [1.94, 0.05, 20.31], [1.94, 3.48, 21.4], [3.88, 4.68, 21.78], [0.03, 1.24, 22.64], [1.82, 4.14, 23.61], [3.79, 5.27, 24.04], [1.58, 2.29, 25.13], [3.66, 3.49, 25.47], [0.18, 0.0, 25.96], [1.21, 2.48, 27.57], [3.41, 4.0, 27.73], [1.93, 7.77, 6.82], [3.88, 9.01, 6.99], [1.95, 12.25, 7.92], [1.94, 8.64, 8.8], [3.88, 9.84, 9.01], [1.94, 6.87, 10.39], [0.0, 8.17, 10.68], [1.94, 11.12, 11.6], [1.94, 7.62, 12.52], [3.88, 8.82, 12.91], [3.88, 12.24, 13.99], [3.88, 7.03, 14.37], [1.94, 9.94, 15.3], [1.94, 6.44, 16.23], [3.88, 7.64, 16.61], [3.88, 11.06, 17.69], [1.94, 12.27, 18.08], [1.94, 8.77, 19.0], [3.88, 11.68, 19.93], [3.88, 6.47, 20.31], [3.88, 9.89, 21.4], [1.94, 11.09, 21.78], [1.86, 7.65, 23.0], [0.13, 10.42, 23.63], [2.14, 11.74, 23.98], [0.36, 8.88, 25.24], [2.17, 10.06, 25.62], [1.22, 6.13, 26.88], [0.5, 10.12, 27.86], [2.29, 11.4, 27.65], [2.86, 11.86, 46.94], [0.91, 1.95, 46.94], [0.91, 1.52, 45.11], [0.91, 12.58, 45.11], [2.85, 1.94, 45.07], [2.86, 12.02, 43.11], [0.91, 1.93, 43.13], [0.91, 1.52, 41.21], [0.91, 12.61, 41.21], [2.86, 1.92, 41.21], [2.85, 12.02, 39.28], [0.91, 1.92, 39.28], [0.91, 1.52, 37.34], [0.91, 12.61, 37.34], [2.86, 1.92, 37.34], [2.85, 12.02, 35.4], [0.91, 1.92, 35.4], [0.94, 1.56, 33.4], [0.93, 12.62, 33.42], [2.9, 1.9, 33.45], [2.68, 12.06, 31.46], [1.03, 1.92, 31.45], [1.12, 1.71, 29.39], [1.11, 12.78, 29.28], [3.05, 2.08, 29.49], [2.86, 3.31, 46.94], [0.91, 6.22, 46.94], [0.91, 5.79, 45.11], [0.91, 4.03, 45.11], [2.85, 6.22, 45.07], [2.86, 3.47, 43.11], [0.91, 6.2, 43.13], [0.91, 5.8, 41.21], [0.91, 4.06, 41.21], [2.86, 6.19, 41.21], [2.85, 3.47, 39.28], [0.91, 6.2, 39.28], [0.91, 5.8, 37.34], [0.91, 4.06, 37.34], [2.86, 6.19, 37.34], [2.85, 3.47, 35.4], [0.91, 6.2, 35.4], [0.94, 5.71, 33.52], [0.94, 3.97, 33.51], [2.87, 6.14, 33.54], [3.0, 3.5, 31.43], [0.93, 6.15, 31.65], [1.1, 6.01, 29.73], [0.96, 4.19, 29.62], [2.9, 6.13, 29.7], [2.86, 7.59, 46.94], [0.91, 10.5, 46.94], [0.91, 10.07, 45.11], [0.91, 8.3, 45.11], [2.85, 10.49, 45.07], [2.86, 7.75, 43.11], [0.91, 10.48, 43.13], [0.91, 10.07, 41.21], [0.91, 8.33, 41.21], [2.86, 10.47, 41.21], [2.85, 7.75, 39.28], [0.91, 10.47, 39.28], [0.91, 10.07, 37.34], [0.91, 8.33, 37.34], [2.86, 10.47, 37.34], [2.85, 7.75, 35.4], [0.91, 10.47, 35.4], [0.87, 10.13, 33.46], [0.88, 8.37, 33.48], [2.8, 10.5, 33.46], [2.9, 7.74, 31.7], [0.76, 10.5, 31.53], [0.68, 9.77, 29.7], [0.83, 8.06, 29.84], [2.6, 10.28, 29.7]], "relaxed_positions_A": [[3.87, 1.36, 6.82], [1.94, 2.59, 6.99], [0.01, 5.84, 7.92], [3.88, 2.23, 8.8], [1.94, 3.43, 9.01], [3.88, 0.46, 10.39], [1.94, 1.75, 10.68], [3.88, 4.71, 11.6], [3.88, 1.2, 12.52], [1.94, 2.41, 12.91], [1.94, 5.83, 13.99], [1.94, 0.62, 14.37], [3.88, 3.53, 15.3], [3.88, 0.03, 16.23], [1.94, 1.23, 16.61], [1.94, 4.65, 17.69], [3.88, 5.85, 18.08], [3.88, 2.35, 19.0], [1.94, 5.27, 19.93], [1.94, 0.05, 20.31], [1.94, 3.48, 21.4], [3.88, 4.68, 21.78], [0.03, 1.22, 22.62], [1.82, 4.13, 23.61], [3.79, 5.26, 24.04], [1.56, 2.29, 25.19], [3.65, 3.49, 25.47], [0.19, -0.0, 25.98], [1.23, 2.5, 27.55], [3.41, 4.02, 27.75], [1.93, 7.77, 6.82], [3.88, 9.01, 6.99], [1.95, 12.25, 7.92], [1.94, 8.64, 8.8], [3.88, 9.84, 9.01], [1.94, 6.87, 10.39], [0.0, 8.17, 10.68], [1.94, 11.12, 11.6], [1.94, 7.62, 12.52], [3.88, 8.82, 12.91], [3.88, 12.24, 13.99], [3.88, 7.03, 14.37], [1.94, 9.94, 15.3], [1.94, 6.44, 16.23], [3.88, 7.64, 16.61], [3.88, 11.06, 17.69], [1.94, 12.27, 18.08], [1.94, 8.77, 19.0], [3.88, 11.68, 19.93], [3.88, 6.47, 20.31], [3.88, 9.89, 21.4], [1.94, 11.09, 21.78], [1.86, 7.66, 22.96], [0.13, 10.43, 23.62], [2.15, 11.74, 23.98], [0.34, 8.89, 25.23], [2.16, 10.06, 25.61], [1.25, 6.14, 26.85], [0.52, 10.09, 27.86], [2.28, 11.39, 27.66], [2.87, 11.85, 46.94], [0.93, 1.93, 46.94], [0.93, 1.5, 45.11], [0.93, 12.56, 45.12], [2.87, 1.93, 45.08], [2.87, 12.01, 43.11], [0.93, 1.91, 43.13], [0.93, 1.51, 41.21], [0.93, 12.59, 41.21], [2.87, 1.9, 41.21], [2.87, 12.01, 39.28], [0.93, 1.91, 39.28], [0.93, 1.51, 37.34], [0.93, 12.59, 37.34], [2.87, 1.9, 37.34], [2.87, 12.01, 35.4], [0.93, 1.91, 35.4], [0.96, 1.54, 33.41], [0.94, 12.6, 33.42], [2.91, 1.88, 33.44], [2.7, 12.05, 31.47], [1.05, 1.9, 31.44], [1.14, 1.71, 29.4], [1.13, 12.78, 29.27], [3.06, 2.07, 29.48], [2.87, 3.3, 46.94], [0.93, 6.2, 46.94], [0.93, 5.78, 45.11], [0.93, 4.01, 45.12], [2.87, 6.2, 45.08], [2.87, 3.46, 43.11], [0.93, 6.19, 43.13], [0.93, 5.78, 41.21], [0.93, 4.04, 41.21], [2.87, 6.18, 41.21], [2.87, 3.46, 39.28], [0.93, 6.18, 39.28], [0.93, 5.78, 37.34], [0.93, 4.04, 37.34], [2.87, 6.18, 37.34], [2.87, 3.46, 35.4], [0.93, 6.18, 35.4], [0.95, 5.69, 33.53], [0.96, 3.95, 33.51], [2.89, 6.12, 33.53], [3.01, 3.48, 31.45], [0.96, 6.12, 31.65], [1.12, 5.99, 29.75], [0.98, 4.17, 29.62], [2.93, 6.09, 29.7], [2.87, 7.57, 46.94], [0.93, 10.48, 46.94], [0.93, 10.05, 45.11], [0.93, 8.29, 45.12], [2.87, 10.48, 45.08], [2.87, 7.73, 43.11], [0.93, 10.46, 43.13], [0.93, 10.06, 41.21], [0.93, 8.31, 41.21], [2.87, 10.45, 41.21], [2.87, 7.73, 39.28], [0.93, 10.46, 39.28], [0.93, 10.06, 37.34], [0.93, 8.31, 37.34], [2.87, 10.45, 37.34], [2.87, 7.73, 35.4], [0.93, 10.46, 35.4], [0.89, 10.12, 33.47], [0.9, 8.35, 33.47], [2.81, 10.48, 33.45], [2.91, 7.73, 31.71], [0.77, 10.49, 31.53], [0.69, 9.75, 29.71], [0.85, 8.03, 29.84], [2.61, 10.27, 29.7]], "largest_force_eV_per_A": 0.06}, "notes_on_the_results": {"warnings": ["In the slab of PbTiO₃, the elements' potentials have shifted from the bulk's by amounts that differ by 0.28 eV, and their mean places its edges.", "The comparison with measurements had no search of the whole zone, and took every spin–orbit shift from r²SCAN, so it doesn't test how the edges of Bi₂O₂Se and PbTiO₃ are found here."]}, "run_times": ["structure search with the learned potential PET-MAD and D3 (135 atoms): 422 s on 16 vCPUs (AMD EPYC).", "r²SCAN+rVV10 potentials and edges of a bulk crystal in our DFT code, 2 runs (5 atoms): 4 to 5 s each on 16 vCPUs (AMD EPYC).", "HSE06 band edges of a bulk crystal in our DFT code, 2 runs (5 atoms): 6 to 10 s each on 16 vCPUs (AMD EPYC).", "r²SCAN+rVV10 relaxation of a slab in our DFT code, 5 runs (60 to 135 atoms): 41 to 504 s each on 16 vCPUs (AMD EPYC, Intel Xeon).", "r²SCAN+rVV10 single point of a slab in our DFT code, 5 runs (60 to 135 atoms): 31 to 217 s each on 16 vCPUs (AMD EPYC).", "HSE06 band edges of Bi₂O₂Se, at listed points and over the zone, in our DFT code (5 atoms): 14 s on 16 vCPUs (AMD EPYC).", "HSE06 band edges of Bi₂O₂Se over the zone, without and with spin–orbit coupling, each started from r²SCAN, in our DFT code (5 atoms): 34 s on 16 vCPUs (Intel Xeon).", "HSE06 band edges of PbTiO₃, at listed points and over the zone, in our DFT code (5 atoms): 12 s on 16 vCPUs (AMD EPYC).", "HSE06 band edges of PbTiO₃ over the zone, without and with spin–orbit coupling, each started from r²SCAN, in our DFT code (5 atoms): 39 s on 16 vCPUs (Intel Xeon)."]}